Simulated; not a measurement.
{"material": "Pnma YCuS₂(101) on C2/m As₂Te₃(001)", "family": "junctions of semiconductors and insulators", "design": {"substrate": "As2Te3", "film": "YCuS2", "fit": 1}, "method": "One abrupt interface between two stoichiometric slabs in vacuum, at 0 K, with the film strained to the substrate. Indices are on the axes of each space group's standard setting. Each crystal was relaxed beforehand in r²SCAN+rVV10 in VASP. The learned potential PET-MAD ranked its faces and endings, and with D3 chose the arrangement, and but for magnetic metals and some other magnets set the film's thinning and inner displacements and each slab's far face, which DFT holds as they are. r²SCAN+rVV10 in our DFT code (PAW, 480 eV, dipole correction) relaxed up to 6 Å on each side of the interface, and the same atoms of each slab alone, for up to three pairs of endings. The values are those of the pair with the highest work of separation less the cost of its two cuts, which is the potential's less what the bare slabs gain in DFT. Band edges are those of the unstrained bulk crystals in HSE06, plus any spin–orbit shift from r²SCAN in VASP, lined up by the atoms' potentials in each slab's middle, and followed to the interface along any field there.", "check_against_measurements": {"summary": "The valence offsets were compared with published measurements on 103 pairs, whatever face was measured, and the conduction offsets on 40, many of them derived from measured gaps. They were 0.91 and 0.93 eV off (root mean square). Half of the valence offsets were within 0.38 eV, but 19 missed by over 1 eV, and the worst by 3.9 eV. Sorted afterwards, those with a face that is said to be made neutral by a partly filled plane, or with a warning of a field, did no better than predicting no change, and those with a gap of over 6 eV were about 1.2 eV off. The work and the dipole are unchecked. About a fifth of the library was added after this comparison: most of its magnets, ordered alloys and semimetals, every crystal of over 24 atoms, and those with Pr, Nd or a noble gas.", "properties": {"valence offset": {"bar": "missed, with a mean error in a change of 0.92 eV, against a bar of 0.35 and 1.76 for predicting no change", "least_change_taken_as_resolved": "0.95 eV"}, "conduction offset": {"bar": "missed, with a mean error in a change of 0.70 eV, against a bar of 0.35 and 1.42 for predicting no change", "least_change_taken_as_resolved": "0.95 eV"}}}, "known_limit": "Our DFT code often warns that a k-mesh, which is shifted off Γ, lacks the crystal's symmetry. For 107 bulk crystals with that warning, the HSE06 gaps were within 0.1 eV of VASP's. Its effect on the slabs is untested.", "warnings": ["Spin–orbit coupling may close or invert As₂Te₃'s gap, which these edges don't allow for, so they may be out by a few tenths of an eV.", "Nothing tests how far the two crystals would react in time, or whether this interface could be grown. Other faces, endings or oxygen contents can give very different values."], "substrate": {"formula": "As2Te3", "space_group": "C2/m", "lattice_lengths_A": [14.653, 4.022, 10.022], "face": "(001)", "cells_in_the_ending": 1, "outer_planes_before_relaxing": "As, Te at 1.0 Å, Te at 1.5 Å, As at 3.0 Å", "on_the_relaxed_bare_face": "each element's outermost atom lies at a depth of 0.0 Å for As and 0.8 Å for Te", "hse06_gap_eV": 0.67, "r2scan_rvv10_gap_without_spin_orbit_coupling_eV": 0.57, "spin_orbit_coupling_included": true, "bare_ionisation_energy_eV": 4.89, "bare_electron_affinity_eV": 4.22}, "film": {"formula": "YCuS2", "space_group": "Pnma", "lattice_lengths_A": [13.398, 3.93, 6.229], "face": "(101)", "cells_in_the_ending": 1, "outer_planes_before_relaxing": "CuS, CuS at 0.8 Å, S at 1.3 Å, Y₂ at 1.7 Å", "on_the_relaxed_bare_face": "each element's outermost atom lies at a depth of 0.0 Å for S, 0.6 Å for Cu and 1.7 Å for Y", "note": "The lattice lengths are the unstrained crystal's, and the bare levels the strained film's.", "hse06_gap_eV": 2.65, "r2scan_rvv10_gap_without_spin_orbit_coupling_eV": 1.89, "spin_orbit_coupling_included": true, "bare_ionisation_energy_eV": 6.16, "bare_electron_affinity_eV": 3.51}, "fit": "1 cell of YCuS₂(101) on 2 of As₂Te₃(001), with [010] along [010], in 58.9 Å² and 124 atoms; the film is strained by +2.3% and −0.8% in the plane and −0.4% along its normal", "values": {"valence_offset_eV": -0.8, "conduction_offset_eV": 1.19, "work_of_separation_J_per_m2": 0.58, "shortest_distance_across_A": 2.37, "interface_dipole_eV": 0.47, "alignment": "straddling (type I), with the lower conduction edge in As₂Te₃ and the higher valence edge in As₂Te₃"}, "standard_errors": {}, "definitions": {"valence_offset_eV": "The film's valence edge less the substrate's.", "conduction_offset_eV": "The film's conduction edge less the substrate's.", "work_of_separation_J_per_m2": "The energy to part the interface into two relaxed slabs, with the film still strained.", "shortest_distance_across_A": "The shortest distance between an atom of the substrate and one of the film.", "interface_dipole_eV": "How far joining raises the film's levels against the substrate's, from where a common vacuum level puts them."}, "search": ["the learned potential PET-MAD, with D3's dispersion, relaxed 32 placings, and has a work of separation of 0.65 J/m² for this one", "As₂Te₃ ends, before relaxing and in one cell of its face, in As, Te at 1.0 Å, Te at 1.5 Å, As at 3.0 Å", "YCuS₂ ends, before relaxing and in one cell of its face, in CuS, CuS at 0.8 Å, S at 1.3 Å, Y₂ at 1.7 Å"], "other_endings": [], "bonding": "shortest distance across 2.37 Å (Cu–As, the film's atom first); contacts within 1.17 times their covalent radii and 0.7 Å of both atoms' shortest: Cu–As 3.4 per nm² at 2.37–2.39 Å", "structure": {"cell_A": [[4.022, 0.0, 0.0], [0.0, 14.653, 0.0], [0.0, 0.0, 67.2]], "symbols": "As Te Te As Te Te As Te Te As As Te Te As Te Te As Te Te As As Te Te As Te Te As Te Te As As Te Te As Te Te As Te Te As As Te Te As Te Te As Te Te As As Te Te As Te Te As Te Te As S Cu Cu S S Y Y S S Y Y S S Cu Cu S S Cu Cu S S Y Y S S Y Y S S Cu Cu S S Cu Cu S S Y Y S S Y Y S S Cu Cu S S Cu Cu S S Y Y S S Y Y S S Cu Cu S", "substrate_atoms": 60, "positions_from_the_learned_potential_A": [[2.03, 6.98, 7.59], [0.0, 2.1, 8.44], [0.01, 5.91, 9.03], [2.01, 1.3, 10.4], [2.01, 3.81, 11.5], [4.02, 0.3, 12.16], [4.02, 2.82, 13.25], [4.02, 5.44, 14.71], [2.01, 1.92, 15.18], [2.01, 4.35, 16.21], [4.02, 0.54, 17.47], [4.02, 2.98, 18.49], [0.0, 6.78, 18.96], [2.01, 2.07, 20.42], [2.01, 4.61, 21.51], [4.02, 1.1, 22.16], [4.02, 3.63, 23.24], [4.02, 6.25, 24.7], [2.01, 2.73, 25.17], [2.01, 5.16, 26.2], [4.02, 1.35, 27.45], [4.02, 3.79, 28.48], [2.01, 0.26, 28.95], [2.01, 2.88, 30.41], [2.01, 5.36, 31.62], [4.02, 1.86, 32.17], [0.0, 4.35, 33.36], [4.02, 7.16, 34.52], [2.02, 3.61, 35.45], [2.01, 6.19, 36.0], [0.01, 14.3, 7.59], [2.01, 9.43, 8.44], [2.02, 13.23, 9.03], [4.02, 8.63, 10.4], [0.0, 11.13, 11.5], [2.01, 7.62, 12.16], [2.01, 10.15, 13.25], [2.01, 12.77, 14.71], [4.02, 9.25, 15.18], [0.0, 11.68, 16.21], [2.01, 7.87, 17.47], [2.01, 10.3, 18.49], [2.01, 14.11, 18.96], [0.0, 9.4, 20.42], [4.02, 11.93, 21.51], [2.01, 8.43, 22.16], [2.01, 10.96, 23.24], [2.01, 13.58, 24.7], [4.02, 10.06, 25.17], [0.0, 12.49, 26.2], [2.01, 8.68, 27.45], [2.01, 11.11, 28.48], [0.0, 7.59, 28.95], [0.0, 10.21, 30.41], [4.02, 12.78, 31.37], [2.01, 9.26, 32.15], [2.01, 11.8, 33.18], [2.0, 14.54, 34.59], [4.02, 10.94, 35.05], [4.02, 13.37, 35.95], [4.01, 13.99, 59.61], [4.02, 1.46, 58.98], [2.01, 9.67, 58.59], [4.02, 8.53, 58.68], [2.01, 2.3, 58.18], [2.01, 6.87, 57.6], [2.01, 14.13, 57.96], [2.01, 11.46, 57.27], [4.02, 5.34, 56.87], [4.02, 2.62, 56.25], [0.0, 10.08, 56.24], [4.02, 14.57, 55.86], [2.01, 8.25, 55.36], [0.01, 6.83, 55.13], [2.01, 0.57, 54.69], [2.01, 2.87, 54.51], [4.02, 11.26, 53.87], [4.02, 13.55, 53.76], [2.01, 7.26, 53.26], [4.02, 5.93, 53.01], [2.01, 14.2, 52.56], [2.0, 4.16, 52.17], [2.0, 11.46, 52.13], [2.01, 8.81, 51.58], [4.01, 2.71, 51.21], [4.02, 0.07, 50.65], [4.02, 7.36, 50.61], [4.02, 11.98, 50.23], [2.01, 5.59, 49.78], [4.02, 4.25, 49.52], [2.01, 12.62, 49.02], [2.01, 0.25, 48.91], [4.02, 8.66, 48.25], [4.02, 10.94, 48.14], [2.01, 4.66, 47.64], [4.02, 3.33, 47.38], [2.01, 11.59, 46.94], [2.0, 1.56, 46.55], [2.0, 8.85, 46.5], [2.01, 6.21, 45.96], [4.01, 0.1, 45.58], [4.02, 12.12, 45.03], [4.02, 4.76, 44.99], [4.02, 9.37, 44.6], [2.01, 2.99, 44.16], [4.02, 1.65, 43.9], [2.01, 10.02, 43.4], [2.01, 12.3, 43.29], [4.02, 6.05, 42.68], [4.01, 8.34, 42.51], [2.0, 2.1, 42.02], [4.02, 0.68, 41.76], [2.01, 8.98, 41.32], [2.01, 13.5, 40.88], [2.01, 6.25, 40.95], [2.01, 3.58, 40.26], [4.02, 12.12, 39.81], [4.02, 9.39, 39.32], [4.02, 2.03, 39.49], [4.02, 6.62, 39.07], [2.01, 0.39, 38.55], [4.02, 13.8, 38.29], [2.01, 7.29, 38.08], [2.01, 9.49, 37.63]], "relaxed_positions_A": [[2.03, 6.98, 7.59], [0.0, 2.1, 8.44], [0.01, 5.91, 9.03], [2.01, 1.3, 10.4], [2.01, 3.81, 11.5], [4.02, 0.3, 12.16], [4.02, 2.82, 13.25], [4.02, 5.44, 14.71], [2.01, 1.92, 15.18], [2.01, 4.35, 16.21], [4.02, 0.54, 17.47], [4.02, 2.98, 18.49], [0.0, 6.78, 18.96], [2.01, 2.07, 20.42], [2.01, 4.61, 21.51], [4.02, 1.1, 22.16], [4.02, 3.63, 23.24], [4.02, 6.25, 24.7], [2.01, 2.73, 25.17], [2.01, 5.16, 26.2], [4.02, 1.35, 27.45], [4.02, 3.79, 28.48], [2.01, 0.26, 28.95], [2.01, 2.88, 30.41], [2.01, 5.36, 31.62], [4.02, 1.88, 32.14], [0.0, 4.34, 33.33], [4.02, 7.11, 34.47], [2.01, 3.59, 35.39], [2.01, 6.14, 35.98], [0.01, 14.3, 7.59], [2.01, 9.43, 8.44], [2.02, 13.23, 9.03], [4.02, 8.63, 10.4], [0.0, 11.13, 11.5], [2.01, 7.62, 12.16], [2.01, 10.15, 13.25], [2.01, 12.77, 14.71], [4.02, 9.25, 15.18], [0.0, 11.68, 16.21], [2.01, 7.87, 17.47], [2.01, 10.3, 18.49], [2.01, 14.11, 18.96], [0.0, 9.4, 20.42], [4.02, 11.93, 21.51], [2.01, 8.43, 22.16], [2.01, 10.96, 23.24], [2.01, 13.58, 24.7], [4.02, 10.06, 25.17], [0.0, 12.49, 26.2], [2.01, 8.68, 27.45], [2.01, 11.11, 28.48], [0.0, 7.59, 28.95], [0.0, 10.21, 30.41], [4.02, 12.75, 31.45], [2.01, 9.24, 32.14], [2.01, 11.73, 33.22], [2.01, 14.45, 34.52], [4.02, 10.89, 35.08], [4.02, 13.32, 35.94], [4.02, 13.98, 59.62], [4.02, 1.44, 58.98], [2.01, 9.65, 58.59], [4.02, 8.51, 58.69], [2.01, 2.28, 58.19], [2.01, 6.86, 57.6], [2.01, 14.12, 57.97], [2.02, 11.45, 57.28], [4.02, 5.33, 56.88], [4.02, 2.61, 56.26], [0.0, 10.07, 56.24], [4.02, 14.56, 55.87], [2.01, 8.24, 55.37], [0.01, 6.82, 55.13], [2.01, 0.56, 54.69], [2.01, 2.86, 54.52], [4.02, 11.25, 53.87], [4.02, 13.54, 53.77], [2.01, 7.25, 53.27], [4.02, 5.92, 53.01], [2.01, 14.18, 52.56], [2.0, 4.15, 52.18], [2.01, 11.44, 52.13], [2.01, 8.8, 51.59], [4.02, 2.7, 51.21], [4.02, 0.05, 50.66], [4.02, 7.35, 50.62], [4.02, 11.96, 50.23], [2.01, 5.58, 49.78], [4.02, 4.24, 49.53], [2.01, 12.61, 49.03], [2.01, 0.24, 48.92], [4.02, 8.65, 48.25], [4.02, 10.93, 48.14], [2.01, 4.64, 47.64], [4.02, 3.31, 47.39], [2.01, 11.58, 46.94], [2.0, 1.54, 46.56], [2.01, 8.84, 46.51], [2.01, 6.2, 45.96], [4.02, 0.09, 45.59], [4.02, 12.1, 45.03], [4.02, 4.74, 44.99], [4.02, 9.36, 44.61], [2.01, 2.97, 44.16], [4.02, 1.64, 43.9], [2.01, 10.0, 43.4], [2.01, 12.29, 43.29], [4.02, 6.05, 42.69], [4.02, 8.35, 42.49], [2.01, 2.05, 42.03], [4.02, 0.66, 41.78], [2.01, 8.98, 41.32], [2.01, 13.48, 40.87], [2.01, 6.25, 40.96], [2.01, 3.57, 40.31], [4.02, 12.1, 39.81], [4.02, 9.37, 39.3], [4.02, 2.04, 39.51], [4.02, 6.59, 39.07], [2.01, 0.39, 38.54], [4.02, 13.8, 38.28], [2.01, 7.25, 38.07], [2.01, 9.45, 37.62]], "largest_force_eV_per_A": 0.02}, "run_times": ["structure search with the learned potential PET-MAD and D3 (124 atoms): 264 s on 16 vCPUs (AMD EPYC).", "r²SCAN+rVV10 potentials and edges of a bulk crystal in our DFT code, 2 runs (10 to 16 atoms): 5 to 6 s each on 16 vCPUs (AMD EPYC).", "HSE06 band edges of a bulk crystal in our DFT code, 2 runs (10 to 16 atoms): 10 to 19 s each on 16 vCPUs (AMD EPYC).", "r²SCAN+rVV10 relaxation of a slab in our DFT code, 3 runs (60 to 124 atoms): 65 to 590 s each on 16 vCPUs (AMD EPYC, Intel Xeon).", "r²SCAN+rVV10 single point of a slab in our DFT code, 3 runs (60 to 124 atoms): 44 to 195 s each on 16 vCPUs (AMD EPYC)."]}